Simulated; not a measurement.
{"formula": "BaRh6Ge3Si", "space_group": "P-6m2", "property": "plasma frequency and Fermi velocity", "method": {"name": "r²SCAN", "program": "The DFT code and BoltzTraP2 26.3.1", "known_error": "In our tests on 28 metals, its plasma frequencies missed the measured ones by 13% in the median and were mostly too high, most of all in the magnets Fe and FeSn, at 1.7 and 2.6 times the measured."}, "notes": ["BoltzTraP2 interpolated the bands from 108 irreducible k-points. The sums over the Fermi surface are at 300 K, without spin–orbit coupling. The plasma frequency is Drude's, unscreened. All electrons are taken to have one mean free path λ, which isn't calculated. Correlations that make electrons heavier are left out."], "structure": {"cell": {"a": 7.218, "c": 3.857}, "sites": [["Ba", "1a", 0, 0, 0], ["Rh", "3j", 0.5305, 0.4695, 0], ["Rh", "3k", 0.2065, 0.7935, 0.5], ["Ge", "3k", 0.7971, 0.2029, 0.5], ["Si", "1c", "1/3", "2/3", 0]], "relaxed_in": "r²SCAN", "starting_structure": "a guess, made by putting other elements into another crystal's structure, and relaxing or resizing it with learned potentials"}, "values": {"plasma_frequency_eV": 2.95, "rms_fermi_velocity_1e5_m_per_s": 3.63, "resistivity_times_mean_free_path_1e-16_ohm_m2": 23.0, "lowest_plasma_frequency_eV": 2.83, "highest_plasma_frequency_eV": 3.19, "resistivity_times_mean_free_path_along_best_axis_1e-16_ohm_m2": 21.7, "resistivity_times_mean_free_path_along_worst_axis_1e-16_ohm_m2": 23.8}, "ground_state": {"method": "r²SCAN", "program": "dft", "energy_above_hull_meV_per_atom": 0, "magnetic_order": "none"}, "notes_on_the_results": {"notes": ["The plasma frequency is 2.83 eV in the ab plane and 3.19 along c, with a root mean square of 2.95. On their own k-mesh, these sums have 0.40 states per eV and atom at the Fermi level.", "The resistivity times λ is 23.8 × 10⁻¹⁶ Ω m² in the ab plane and 21.7 along c, with a harmonic mean of 23.0."]}, "run_times": {"this_property": ["r²SCAN single point with band energies (11 atoms, 360 k-points, bands at 56 k-points): 31 s on 4 vCPUs (AMD EPYC).", "r²SCAN single point with band energies, 2 runs (11 atoms, 360 k-points): 9 s (bands at 108 k-points) and 30 s (bands at 320 k-points) on 16 vCPUs (AMD EPYC).", "BoltzTraP2, band interpolation and Boltzmann transport, 2 runs (11 atoms, 6 bands): 4 s (56 irreducible k-points) and 4 s (108 irreducible k-points) on 4 vCPUs (AMD EPYC).", "Together these used 13 vCPU-minutes."]}}